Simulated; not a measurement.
{"material": "I-42d MgGeP₂(110) on P2₁/c Ba₃P₁₄(010)", "family": "junctions of semiconductors and insulators", "design": {"substrate": "Ba3P14", "film": "MgGeP2", "fit": 1}, "method": "One abrupt interface between two stoichiometric slabs in vacuum, at 0 K, with the film strained to the substrate. Indices are on the axes of each space group's standard setting. Each crystal was relaxed beforehand in r²SCAN+rVV10 in VASP. The learned potential PET-MAD ranked its faces and endings, and with D3 chose the arrangement, and but for magnetic metals and some other magnets set the film's thinning and inner displacements and each slab's far face, which DFT holds as they are. r²SCAN+rVV10 in our DFT code (PAW, 480 eV, dipole correction) relaxed up to 6 Å on each side of the interface, and the same atoms of each slab alone, for up to three pairs of endings. The values are those of the pair with the highest work of separation less the cost of its two cuts, which is the potential's less what the bare slabs gain in DFT. Band edges are those of the unstrained bulk crystals in HSE06, plus any spin–orbit shift from r²SCAN in VASP, lined up by the atoms' potentials in each slab's middle, and followed to the interface along any field there.", "check_against_measurements": {"summary": "The valence offsets were compared with published measurements on 103 pairs, whatever face was measured, and the conduction offsets on 40, many of them derived from measured gaps. They were 0.91 and 0.93 eV off (root mean square). Half of the valence offsets were within 0.38 eV, but 19 missed by over 1 eV, and the worst by 3.9 eV. Sorted afterwards, those with a face that is said to be made neutral by a partly filled plane, or with a warning of a field, did no better than predicting no change, and those with a gap of over 6 eV were about 1.2 eV off. The work and the dipole are unchecked. About a fifth of the library was added after this comparison: most of its magnets, ordered alloys and semimetals, every crystal of over 24 atoms, and those with Pr, Nd or a noble gas.", "properties": {"valence offset": {"bar": "missed, with a mean error in a change of 0.92 eV, against a bar of 0.35 and 1.76 for predicting no change", "least_change_taken_as_resolved": "0.95 eV"}, "conduction offset": {"bar": "missed, with a mean error in a change of 0.70 eV, against a bar of 0.35 and 1.42 for predicting no change", "least_change_taken_as_resolved": "0.95 eV"}}}, "known_limit": "Our DFT code often warns that a k-mesh, which is shifted off Γ, lacks the crystal's symmetry. For 107 bulk crystals with that warning, the HSE06 gaps were within 0.1 eV of VASP's. Its effect on the slabs is untested.", "warnings": ["Only those faces of Ba₃P₁₄ that have small cells were tried, so it may have one of lower energy.", "Nothing tests how far the two crystals would react in time, or whether this interface could be grown. Other faces, endings or oxygen contents can give very different values."], "caution": "Some of these results are doubtful; see the notes after them.", "substrate": {"formula": "Ba3P14", "space_group": "P2_1/c", "lattice_lengths_A": [6.536, 12.994, 11.892], "face": "(010)", "cells_in_the_ending": 1, "outer_planes_before_relaxing": "P, P at 0.8 Å, P at 1.2 Å, BaP at 1.6 Å (the cut goes through a plane of P₂, and leaves it partly filled, with P)", "on_the_relaxed_bare_face": "each element's outermost atom lies at a depth of 0.0 Å for P and 2.0 Å for Ba", "hse06_gap_eV": 2.43, "r2scan_rvv10_gap_without_spin_orbit_coupling_eV": 1.98, "spin_orbit_coupling_included": true, "bare_ionisation_energy_eV": 5.96, "bare_electron_affinity_eV": 3.53}, "film": {"formula": "MgGeP2", "space_group": "I-42d", "lattice_lengths_A": [5.746, 5.746, 10.588], "face": "(110)", "cells_in_the_ending": 1, "outer_planes_before_relaxing": "MgGeP₂, MgGeP₂ at 2.2 Å", "on_the_relaxed_bare_face": "each element's outermost atom lies at a depth of 0.0 Å for P, 0.7 Å for Mg and 0.8 Å for Ge", "note": "The lattice lengths are the unstrained crystal's, and the bare levels the strained film's.", "hse06_gap_eV": 2.09, "r2scan_rvv10_gap_without_spin_orbit_coupling_eV": 1.67, "spin_orbit_coupling_included": true, "bare_ionisation_energy_eV": 5.8, "bare_electron_affinity_eV": 3.71}, "fit": "3 cells of MgGeP₂(110) on 2 of Ba₃P₁₄(010), with [1-11] along [100], in 130.5 Å² and 210 atoms; the film is strained by +5.0% and −3.6% in the plane and −0.8% along its normal", "values": {"valence_offset_eV": 0.72, "conduction_offset_eV": 0.37, "work_of_separation_J_per_m2": 0.58, "shortest_distance_across_A": 2.17, "interface_dipole_eV": 0.55, "alignment": "staggered (type II), with the lower conduction edge in Ba₃P₁₄ and the higher valence edge in MgGeP₂"}, "standard_errors": {}, "definitions": {"valence_offset_eV": "The film's valence edge less the substrate's.", "conduction_offset_eV": "The film's conduction edge less the substrate's.", "work_of_separation_J_per_m2": "The energy to part the interface into two relaxed slabs, with the film still strained.", "shortest_distance_across_A": "The shortest distance between an atom of the substrate and one of the film.", "interface_dipole_eV": "How far joining raises the film's levels against the substrate's, from where a common vacuum level puts them."}, "search": ["the learned potential PET-MAD, with D3's dispersion, relaxed 32 placings, and has a work of separation of 0.76 J/m² for this one", "Ba₃P₁₄ ends, before relaxing and in one cell of its face, in P, P at 0.8 Å, P at 1.2 Å, BaP at 1.6 Å (the cut goes through a plane of P₂, and leaves it partly filled, with P)", "MgGeP₂ ends, before relaxing and in one cell of its face, in MgGeP₂, MgGeP₂ at 2.2 Å"], "other_endings": [], "bonding": "shortest distance across 2.17 Å (P–P, the film's atom first); contacts within 1.17 times their covalent radii and 0.7 Å of both atoms' shortest: P–P 2.3 per nm² at 2.17–2.20 Å, Ge–P 0.8 per nm² at 2.56 Å, Mg–P 1.5 per nm² at 2.73–2.85 Å, P–Ba 1.5 per nm² at 3.04–3.10 Å, Ge–Ba 0.8 per nm² at 3.24 Å", "structure": {"cell_A": [[6.536, 0.0, 0.0], [-0.157, 19.971, 0.0], [0.0, 0.0, 51.2]], "symbols": "P P P Ba P P P P Ba P P P P Ba P P P P P P Ba P P P P Ba P P P P Ba P P P P P P Ba P P P P Ba P P P P Ba P P P P P P Ba P P P P Ba P P P P Ba P P P P P P Ba P P P P Ba P P P P Ba P P P P P P Ba P P P P Ba P P P P Ba P P P P Mg Ge P P Mg Ge P P Mg Ge P P Mg Ge P P Mg Ge P P Mg Ge P P Mg Ge P P Mg Ge P P Mg Ge P P Mg Ge P P Mg Ge P P Mg Ge P P Mg Ge P P Mg Ge P P Mg Ge P P Mg Ge P P Mg Ge P P Mg Ge P P Mg Ge P P Mg Ge P P Mg Ge P P Mg Ge P P Mg Ge P P Mg Ge P P Mg Ge P P Mg Ge P P Mg Ge P", "substrate_atoms": 102, "positions_from_the_learned_potential_A": [[4.26, 3.5, 6.72], [5.75, 2.15, 7.6], [4.53, 0.36, 7.95], [4.97, 5.82, 8.73], [2.75, 3.34, 8.21], [2.94, 1.27, 9.04], [5.94, 3.01, 9.64], [3.86, 2.96, 10.22], [6.53, 0.03, 10.45], [2.52, 6.88, 10.5], [0.5, 6.82, 11.2], [3.57, 8.58, 11.5], [3.82, 6.45, 12.3], [1.34, 3.73, 12.37], [2.1, 9.51, 12.78], [0.88, 7.73, 13.18], [5.73, 1.39, 13.32], [2.42, 6.39, 13.95], [4.19, 2.74, 14.08], [5.41, 4.51, 14.49], [4.56, 8.75, 14.92], [0.59, 1.47, 14.96], [0.32, 3.59, 15.78], [3.83, 1.83, 16.05], [5.85, 1.87, 16.77], [3.23, 4.99, 16.88], [0.61, 8.12, 16.99], [2.63, 8.15, 17.71], [6.14, 6.4, 17.98], [5.87, 8.51, 18.8], [1.9, 1.24, 18.84], [1.05, 5.47, 19.27], [2.27, 7.25, 19.68], [4.04, 3.6, 19.81], [0.73, 8.59, 20.45], [5.58, 2.25, 20.58], [4.38, 0.47, 21.09], [5.06, 6.26, 21.37], [2.64, 3.54, 21.48], [2.88, 1.45, 22.31], [5.96, 3.1, 22.58], [3.94, 3.15, 23.3], [-0.07, 19.8, 23.48], [2.23, 7.33, 23.41], [0.18, 7.22, 24.22], [3.37, 8.88, 24.53], [3.49, 6.77, 25.24], [1.35, 4.31, 24.85], [1.88, 9.88, 25.85], [0.55, 8.12, 26.19], [2.13, 6.84, 27.01], [4.18, 13.48, 6.72], [5.67, 12.13, 7.6], [4.45, 10.34, 7.95], [4.89, 15.81, 8.73], [2.67, 13.32, 8.21], [2.86, 11.25, 9.04], [5.86, 13.0, 9.64], [3.78, 12.94, 10.22], [6.46, 10.01, 10.45], [2.44, 16.86, 10.5], [0.42, 16.81, 11.2], [3.49, 18.57, 11.5], [3.74, 16.44, 12.3], [1.26, 13.71, 12.37], [2.03, 19.49, 12.78], [0.8, 17.72, 13.18], [5.65, 11.38, 13.32], [2.34, 16.37, 13.95], [4.11, 12.72, 14.08], [5.33, 14.5, 14.49], [4.48, 18.73, 14.92], [0.51, 11.46, 14.96], [0.24, 13.57, 15.78], [3.75, 11.82, 16.05], [5.77, 11.85, 16.77], [3.15, 14.98, 16.88], [0.53, 18.1, 16.99], [2.55, 18.14, 17.71], [6.06, 16.38, 17.98], [5.79, 18.5, 18.8], [1.82, 11.22, 18.84], [0.97, 15.46, 19.27], [2.19, 17.23, 19.68], [3.96, 13.59, 19.81], [0.65, 18.58, 20.45], [5.5, 12.24, 20.58], [4.21, 10.5, 21.02], [5.06, 16.25, 21.32], [2.6, 13.62, 21.49], [2.83, 11.51, 22.34], [5.95, 13.23, 22.49], [3.96, 13.23, 23.26], [6.45, 10.12, 23.14], [2.74, 17.69, 23.27], [1.07, 16.62, 24.15], [3.35, 19.25, 24.78], [4.48, 17.36, 24.61], [1.48, 13.49, 25.1], [1.77, 18.99, 26.34], [1.64, 16.76, 26.23], [3.71, 15.96, 26.16], [2.62, 19.52, 44.48], [2.64, 1.94, 43.8], [4.46, 18.69, 43.64], [4.64, 16.41, 44.09], [5.94, 19.76, 42.23], [1.7, 18.82, 42.18], [6.1, 2.16, 42.11], [1.66, 16.27, 41.92], [4.92, 16.23, 40.19], [4.96, 18.78, 40.07], [2.85, 2.17, 40.02], [2.64, 19.77, 39.97], [1.59, 16.45, 38.16], [6.17, 2.15, 38.03], [1.66, 18.81, 38.06], [6.02, 19.56, 37.92], [2.75, 19.56, 36.14], [2.9, 2.14, 36.04], [4.93, 18.81, 36.01], [4.86, 16.45, 35.91], [5.93, 19.78, 34.13], [1.68, 18.79, 34.0], [6.14, 2.17, 34.02], [1.69, 16.24, 33.89], [4.95, 16.25, 32.13], [4.97, 18.8, 31.99], [2.88, 2.15, 32.0], [2.66, 19.76, 31.84], [1.53, 16.44, 30.11], [6.21, 2.16, 29.85], [1.56, 18.79, 30.01], [5.96, 19.6, 29.8], [2.87, 19.59, 28.15], [0.39, 15.34, 28.17], [5.14, 18.93, 27.68], [4.76, 16.59, 27.95], [4.9, 6.2, 44.48], [4.76, 8.59, 43.8], [0.21, 5.37, 43.64], [0.39, 3.09, 44.09], [1.69, 6.45, 42.23], [3.98, 5.5, 42.18], [1.69, 8.81, 42.11], [3.94, 2.96, 41.92], [0.67, 2.92, 40.19], [0.71, 5.47, 40.07], [4.98, 8.83, 40.02], [4.93, 6.46, 39.97], [3.88, 3.14, 38.16], [1.76, 8.8, 38.03], [3.94, 5.5, 38.06], [1.77, 6.25, 37.92], [5.04, 6.25, 36.14], [5.03, 8.8, 36.04], [0.67, 5.5, 36.01], [0.61, 3.14, 35.91], [1.67, 6.47, 34.13], [3.96, 5.48, 34.0], [1.73, 8.83, 34.02], [3.97, 2.92, 33.89], [0.7, 2.88, 32.08], [0.66, 5.42, 32.1], [5.02, 8.83, 31.96], [4.95, 6.48, 31.89], [3.93, 3.16, 30.18], [1.79, 8.82, 29.83], [3.93, 5.52, 30.03], [1.73, 6.24, 30.02], [4.95, 6.04, 28.0], [2.65, 2.16, 28.32], [0.6, 5.25, 28.25], [0.5, 3.05, 27.57], [0.49, 12.86, 44.48], [0.35, 15.25, 43.8], [2.33, 12.03, 43.64], [2.52, 9.75, 44.09], [3.81, 13.1, 42.23], [6.11, 12.16, 42.18], [3.82, 15.47, 42.11], [6.07, 9.61, 41.92], [2.8, 9.58, 40.19], [2.83, 12.13, 40.07], [0.57, 15.48, 40.02], [0.52, 13.12, 39.97], [6.0, 9.8, 38.16], [3.89, 15.46, 38.03], [6.07, 12.16, 38.06], [3.89, 12.91, 37.92], [0.63, 12.91, 36.14], [0.62, 15.46, 36.04], [2.8, 12.16, 36.01], [2.74, 9.79, 35.91], [3.8, 13.12, 34.13], [6.09, 12.13, 34.0], [3.86, 15.49, 34.02], [6.1, 9.58, 33.89], [2.83, 9.56, 32.07], [2.83, 12.11, 32.0], [0.57, 15.45, 32.01], [0.53, 13.1, 31.85], [6.0, 9.79, 30.03], [3.81, 15.44, 30.03], [6.05, 12.19, 29.93], [3.87, 12.93, 29.86], [0.6, 12.81, 27.97], [5.05, 8.59, 27.98], [2.97, 12.4, 27.78], [2.94, 10.01, 27.76]], "relaxed_positions_A": [[4.26, 3.5, 6.72], [5.75, 2.15, 7.6], [4.53, 0.36, 7.95], [4.97, 5.82, 8.73], [2.75, 3.34, 8.21], [2.94, 1.27, 9.04], [5.94, 3.01, 9.64], [3.86, 2.96, 10.22], [6.53, 0.03, 10.45], [2.52, 6.88, 10.5], [0.5, 6.82, 11.2], [3.57, 8.58, 11.5], [3.82, 6.45, 12.3], [1.34, 3.73, 12.37], [2.1, 9.51, 12.78], [0.88, 7.73, 13.18], [5.73, 1.39, 13.32], [2.42, 6.39, 13.95], [4.19, 2.74, 14.08], [5.41, 4.51, 14.49], [4.56, 8.75, 14.92], [0.59, 1.47, 14.96], [0.32, 3.59, 15.78], [3.83, 1.83, 16.05], [5.85, 1.87, 16.77], [3.23, 4.99, 16.88], [0.61, 8.12, 16.99], [2.63, 8.15, 17.71], [6.14, 6.4, 17.98], [5.87, 8.51, 18.8], [1.9, 1.24, 18.84], [1.05, 5.47, 19.27], [2.27, 7.25, 19.68], [4.04, 3.6, 19.81], [0.73, 8.59, 20.45], [5.58, 2.25, 20.58], [4.39, 0.49, 21.1], [5.05, 6.26, 21.45], [2.66, 3.55, 21.48], [2.92, 1.46, 22.35], [5.99, 3.13, 22.56], [3.99, 3.17, 23.3], [-0.01, 19.82, 23.6], [2.41, 7.33, 23.39], [0.29, 7.2, 24.05], [3.38, 9.0, 24.45], [3.69, 6.95, 25.23], [1.41, 4.34, 24.91], [1.85, 9.84, 25.87], [0.6, 7.98, 26.09], [2.16, 6.71, 26.93], [4.18, 13.48, 6.72], [5.67, 12.13, 7.6], [4.45, 10.34, 7.95], [4.89, 15.81, 8.73], [2.67, 13.32, 8.21], [2.86, 11.25, 9.04], [5.86, 13.0, 9.64], [3.78, 12.94, 10.22], [6.46, 10.01, 10.45], [2.44, 16.86, 10.5], [0.42, 16.81, 11.2], [3.49, 18.57, 11.5], [3.74, 16.44, 12.3], [1.26, 13.71, 12.37], [2.03, 19.49, 12.78], [0.8, 17.72, 13.18], [5.65, 11.38, 13.32], [2.34, 16.37, 13.95], [4.11, 12.72, 14.08], [5.33, 14.5, 14.49], [4.48, 18.73, 14.92], [0.51, 11.46, 14.96], [0.24, 13.57, 15.78], [3.75, 11.82, 16.05], [5.77, 11.85, 16.77], [3.15, 14.98, 16.88], [0.53, 18.1, 16.99], [2.55, 18.14, 17.71], [6.06, 16.38, 17.98], [5.79, 18.5, 18.8], [1.82, 11.22, 18.84], [0.97, 15.46, 19.27], [2.19, 17.23, 19.68], [3.96, 13.59, 19.81], [0.65, 18.58, 20.45], [5.5, 12.24, 20.58], [4.24, 10.48, 20.99], [5.01, 16.26, 21.4], [2.59, 13.57, 21.48], [2.85, 11.46, 22.34], [5.93, 13.23, 22.49], [3.94, 13.18, 23.27], [6.38, 10.12, 23.26], [2.7, 17.91, 23.3], [1.14, 16.59, 24.11], [3.54, 19.16, 24.98], [4.51, 17.23, 24.44], [1.44, 13.48, 25.13], [1.79, 18.98, 26.38], [1.71, 16.7, 26.18], [3.77, 15.89, 26.08], [2.62, 19.47, 44.49], [2.63, 1.89, 43.8], [4.46, 18.64, 43.65], [4.64, 16.36, 44.09], [5.94, 19.71, 42.23], [1.7, 18.77, 42.18], [6.1, 2.11, 42.11], [1.66, 16.22, 41.93], [4.92, 16.18, 40.19], [4.96, 18.74, 40.07], [2.85, 2.12, 40.02], [2.64, 19.72, 39.97], [1.59, 16.4, 38.16], [6.17, 2.1, 38.03], [1.65, 18.76, 38.06], [6.02, 19.51, 37.92], [2.75, 19.51, 36.15], [2.9, 2.1, 36.04], [4.92, 18.76, 36.01], [4.86, 16.4, 35.91], [5.92, 19.73, 34.13], [1.68, 18.74, 34.0], [6.14, 2.12, 34.03], [1.68, 16.19, 33.89], [4.95, 16.2, 32.11], [4.96, 18.75, 31.99], [2.88, 2.1, 32.0], [2.66, 19.72, 31.87], [1.54, 16.42, 30.12], [6.23, 2.13, 29.84], [1.55, 18.78, 30.04], [5.95, 19.56, 29.81], [2.85, 19.59, 28.2], [0.41, 15.34, 28.16], [5.13, 18.92, 27.66], [4.77, 16.57, 27.89], [4.9, 6.15, 44.49], [4.76, 8.54, 43.8], [0.2, 5.32, 43.65], [0.39, 3.04, 44.09], [1.68, 6.4, 42.23], [3.98, 5.45, 42.18], [1.68, 8.76, 42.11], [3.94, 2.91, 41.93], [0.67, 2.87, 40.19], [0.7, 5.42, 40.07], [4.97, 8.78, 40.02], [4.92, 6.41, 39.97], [3.87, 3.09, 38.16], [1.76, 8.75, 38.03], [3.93, 5.45, 38.06], [1.76, 6.2, 37.92], [5.03, 6.2, 36.15], [5.02, 8.75, 36.04], [0.67, 5.45, 36.01], [0.61, 3.09, 35.91], [1.67, 6.42, 34.13], [3.96, 5.43, 34.0], [1.73, 8.78, 34.03], [3.97, 2.87, 33.89], [0.69, 2.83, 32.09], [0.63, 5.36, 32.13], [5.02, 8.8, 31.95], [4.94, 6.45, 31.9], [3.95, 3.12, 30.2], [1.77, 8.76, 29.85], [3.9, 5.48, 30.06], [1.7, 6.18, 30.06], [4.89, 5.93, 28.01], [2.72, 2.16, 28.29], [0.56, 5.22, 28.26], [0.55, 3.01, 27.58], [0.49, 12.81, 44.49], [0.35, 15.2, 43.8], [2.33, 11.98, 43.65], [2.51, 9.7, 44.09], [3.81, 13.05, 42.23], [6.1, 12.11, 42.18], [3.81, 15.42, 42.11], [6.07, 9.56, 41.93], [2.79, 9.53, 40.19], [2.83, 12.08, 40.07], [0.56, 15.44, 40.02], [0.51, 13.07, 39.97], [6.0, 9.75, 38.16], [3.88, 15.41, 38.03], [6.06, 12.11, 38.06], [3.89, 12.86, 37.92], [0.62, 12.86, 36.15], [0.61, 15.41, 36.04], [2.8, 12.11, 36.01], [2.73, 9.74, 35.91], [3.8, 13.07, 34.13], [6.09, 12.08, 34.0], [3.86, 15.44, 34.03], [6.09, 9.53, 33.89], [2.82, 9.52, 32.07], [2.83, 12.08, 31.99], [0.57, 15.4, 32.0], [0.52, 13.05, 31.85], [5.98, 9.74, 29.99], [3.83, 15.41, 29.99], [6.04, 12.15, 29.91], [3.87, 12.9, 29.84], [0.61, 12.79, 27.97], [5.03, 8.47, 27.94], [2.99, 12.34, 27.74], [2.92, 9.92, 27.78]], "largest_force_eV_per_A": 0.054}, "notes_on_the_results": {"warnings": ["Ba₃P₁₄'s bare levels, and so the dipole, are those of its partly filled plane, and may be far from a real surface's. So may the line-up, where the crystals hardly bond.", "The joined cell has next to no gap in r²SCAN, so the offsets depend on how the states there are filled.", "The joined cell has rearranged, moving an atom of P in Ba₃P₁₄ by 1.7 Å, and another search could end elsewhere."]}, "run_times": ["structure search with the learned potential PET-MAD and D3 (210 atoms): 345 s on 16 vCPUs (Intel Xeon).", "r²SCAN+rVV10 potentials and edges of a bulk crystal in our DFT code, 2 runs (8 to 34 atoms): 5 to 13 s each on 16 vCPUs (AMD EPYC).", "HSE06 band edges of a bulk crystal in our DFT code (34 atoms): 10 s on 60 vCPUs (AMD EPYC).", "HSE06 band edges of a bulk crystal in our DFT code (8 atoms): 10 s on 16 vCPUs (AMD EPYC).", "r²SCAN+rVV10 relaxation of a slab in our DFT code, 3 runs (102 to 210 atoms): 157 to 3,749 s each on 16 vCPUs (Intel Xeon).", "r²SCAN+rVV10 single point of a slab in our DFT code, 3 runs (102 to 210 atoms): 94 to 553 s each on 16 vCPUs (Intel Xeon)."]}